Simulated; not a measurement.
{"title": "Diffusion of Pd through ZrN, as an interstitial", "series": ["Guests in ZrN, between the sites", "Pd in conducting nitrides, between the sites"], "method": "Plane-wave PAW DFT in our DFT code, in a neutral periodic cell of the ideal crystal, of fixed size, at 0 K, with no zero-point energy or spin–orbit coupling. The learned potential PET-OMat-S 1.0 proposed starting structures, and gives none of the values. r²SCAN relaxed them with quicker settings: a 2×2×2 k-mesh, a smearing of 0.2 eV, coarser grids, larger cores for a host's late metals, and plane waves that fade out around 390 eV. r²SCAN's energies are single points at those structures, on a 6×6×6 mesh (interpolated from a coarser one) with that cutoff at 510 eV and a search for lower electronic and magnetic states, and are extrapolated from a smearing of 0.1 eV to none. PBEsol, RPBE and optB86b-vdW gave single points on the coarse mesh, with spin only where r²SCAN has moments and with those structures stretched to each one's own lattice, and take r²SCAN's correction for the mesh.", "search": "The potential found 6 forms and tried 50 paths between them. r²SCAN then made 20 relaxations, screened the saddles that could matter by single points, and made 17 climbing-image elastic bands, from bent starts. No saddle's vibrations were calculated. The search lets the guest push out a host atom that stays near, but adds no other defect to the ideal crystal. This is diffusion through the perfect lattice, while in a real film grain boundaries are often much faster.", "definitions": "The migration barrier is the highest saddle of the lowest path found on which the guest can travel without end, over the defect's lowest form. The highest saddle over the guest's own element is the solution energy plus the barrier. The guest comes from face-centred cubic Pd. A relaxation volume is by how much the defect would swell a free crystal, and directions are on the conventional cell's three axes.", "known_errors": "Interstitials' barriers in compounds haven't been checked against measurements. In tests, a final mesh 1.6 times as dense moved 9 barriers by 0.01 eV on average (0.4% of their size, and 0.03 eV at most), and 21 vacancies' formation energies by 0.03 eV on average (1.4% of their size, and 0.13 eV at most). Cells of twice the size moved 14 barriers by 0.09 eV on average (3.0% of their size, and 0.39 eV at most), and 12 vacancies' formation energies by 0.07 eV on average (2.3% of their size, and 0.29 eV at most). VASP in our DFT code's place moved 7 barriers by 0.01 eV on average (0.3% of their size, and 0.02 eV at most), and 4 vacancies' formation energies by 0.01 eV on average (0.3% of their size, and 0.02 eV at most). The search can miss a lower path or form. Of 53 routes that a test searched again, twice as hard and with other potentials, 4 ended with a saddle or a resting form over 0.1 eV lower, and 2 with one that much higher, by up to 23% of the barrier. ", "host": {"name": "ZrN", "structure": "rock salt", "space_group": "Fm-3m (225)", "r²SCAN lattice constants, Å": [4.586, 4.586, 4.586], "r²SCAN bulk modulus, GPa": 262, "supercell": "128 sites, at least 12.97 Å from their images", "formation energy, eV per atom": {"r²SCAN": -1.94, "PBEsol": -1.94, "RPBE": -1.54, "optB86b-vdW": -1.95}, "r²SCAN mean Bader charges, e": {"Zr": 1.98, "N": -1.98}, "r²SCAN chemical potentials, in eV from the pure elements'": {"Zr-rich (where N vacancies cost nothing)": {"Zr": -0.4, "N": -3.48}, "N-rich (where Zr vacancies cost nothing)": {"Zr": -2.62, "N": -1.26}}}, "values": {"migration barrier, eV": {"r²SCAN": 0.73, "PBEsol": 0.67, "RPBE": 0.71, "optB86b-vdW": 0.73}, "solution energy, eV": {"r²SCAN": 8.16, "PBEsol": 8.37, "RPBE": 7.87, "optB86b-vdW": 8.22}, "highest saddle over the guest's own element, eV": {"r²SCAN": 8.89, "PBEsol": 9.04, "RPBE": 8.59, "optB86b-vdW": 8.95}, "directions": "That barrier is for travel in all three dimensions.", "with the guest never resting on a host atom's site": {"lowest such form over the lowest of all, eV": {"r²SCAN": 0.61, "PBEsol": 0.56, "RPBE": 0.62, "optB86b-vdW": 0.64}, "migration barrier from that form, eV": {"r²SCAN": 0.14, "PBEsol": 0.14, "RPBE": 0.13, "optB86b-vdW": 0.11}}, "agreement": "r²SCAN, PBEsol, RPBE and optB86b-vdW put the migration barrier from 0.67 to 0.73 eV, a spread of 8% of r²SCAN's value."}, "rates": {"about": "Each is log₁₀ of a rate in s⁻¹, as ν exp(−E/kT) with that functional's energy. ν is 3.2 THz, the frequency in a sine-shaped well of the limiting hop's r²SCAN height, length and mass. That leaves out the entropy and the number of equivalent hops, which can add two or more decades, and an error of 0.1 eV is 0.75 decades at 400 °C.", "one interstitial's passages over the highest saddle": {"100 °C": {"r²SCAN": 2.7, "PBEsol": 3.5, "RPBE": 2.9, "optB86b-vdW": 2.6}, "400 °C": {"r²SCAN": 7.1, "PBEsol": 7.5, "RPBE": 7.2, "optB86b-vdW": 7.0}, "800 °C": {"r²SCAN": 9.1, "PBEsol": 9.4, "RPBE": 9.1, "optB86b-vdW": 9.1}}}, "the lowest form, in r²SCAN": {"form": "The guest is on a site of N, 0.15 Å from its centre. An atom of N lies off the sites, 2.02 Å from the guest.", "guest's nearest atoms' distances, Å": {"N": [2.02], "Zr": [2.44, 2.44, 2.44, 2.58, 2.58, 2.58]}, "guest's Bader charge, e": -1.22, "guest's Bader volume, Å³": 18.2, "guest's moment, μB": 0.0, "relaxation volume, Å³": 25.3, "atoms around the guest (x y z from it, Å)": "N 1.16 -1.16 1.16; Zr -2.43 -0.08 0.08; Zr 0.08 -0.08 -2.43; Zr 0.09 2.44 0.09; Zr 0.09 -2.58 0.09; Zr 2.58 -0.09 0.09; Zr 0.09 -0.09 2.58; N -2.25 2.25 0.09; N 0.09 2.25 -2.25; N -2.25 -0.09 -2.25; N -2.21 -2.41 0.09; N 0.09 -2.41 -2.21; N 0.09 2.22 2.41; N 2.41 2.22 0.09; N -2.22 -0.09 2.41; N 2.41 -0.09 -2.22"}, "the highest saddle, in r²SCAN": {"on a hop in which": "the guest moves 0.74 Å", "guest's nearest atoms' distances, Å": {"N": [2.01, 2.01, 2.54, 2.54], "Zr": [2.28, 2.28]}, "guest's Bader charge, e": -0.18, "guest's Bader volume, Å³": 13.5, "guest's moment, μB": 0.0, "relaxation volume, Å³": 24.9, "atoms around the guest (x y z from it, Å)": "N 1.38 1.39 -0.41; N -1.39 -1.38 -0.41; Zr 1.56 -1.56 -0.56; Zr -1.57 1.56 -0.56; N 1.21 -1.21 1.88; N -1.22 1.22 1.87; Zr 1.21 1.23 1.96; Zr -1.23 -1.21 1.96; Zr 1.14 1.15 -2.65; Zr -1.15 -1.14 -2.65; N 1.19 -1.19 -2.72; N -1.19 1.19 -2.73"}, "path": {"about": "Energies here are r²SCAN's with the quicker settings, over form A, which is the lowest with the final ones. These hops can be repeated without end, and each round advances the guest by 2.29 Å along [0 0 1] on average.", "forms": {"A": {"energy, eV": 0.0, "form": "The guest is on a site of N, 0.15 Å from its centre. An atom of N lies off the sites, 2.02 Å from the guest."}, "B": {"energy, eV": 0.53, "form": "The guest lies off the sites, 1.98 Å from the nearest."}, "C": {"energy, eV": 0.62, "form": "The guest lies off the sites, 1.67 Å from the nearest."}}, "hops": [{"from": "B", "to": "C", "in which": "the guest moves 0.74 Å", "top, eV": 0.65}, {"from": "C", "to": "B", "in which": "the guest moves 1.57 Å", "top, eV": 0.65}]}, "run_times": ["r²SCAN relaxation of the perfect supercell, in our DFT code (128 atoms): 57 s on 16 vCPUs (AMD EPYC).", "r²SCAN single points at the full cutoff, on the fine mesh with a search for lower electronic states, and on the coarse mesh, in our DFT code, 4 runs (128 to 129 atoms): 1,172 to 2,245 s each on 16 vCPUs (Intel Xeon).", "single points in PBEsol, RPBE, optB86b-vdW, in our DFT code, 2 runs (128 to 129 atoms): 121 to 1,213 s each on 8 vCPUs (AMD EPYC, AMD EPYC 9755).", "relaxations of a reference crystal or molecule in each functional, in our DFT code, 8 runs (1 to 2 atoms): 6 to 22 s each on 8 vCPUs (AMD EPYC, Intel Xeon).", "a search for forms and paths with the learned potential PET-OMat-S 1.0, which only proposes structures (129 atoms): 1,486 s on 8 vCPUs (AMD EPYC).", "a stretch of the search for the lowest path, which is many r²SCAN relaxations and elastic bands, in our DFT code, 4 runs (129 atoms): 293 to 3,344 s each on 16 vCPUs (AMD EPYC, Intel Xeon).", "r²SCAN single points at the full cutoff, on the fine mesh with a search for lower electronic states, and on the coarse mesh, in our DFT code (129 atoms): 1,344 s on 32 vCPUs (Intel Xeon)."]}